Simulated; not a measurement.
{"title": "Ordered monolayers of R–SiMe₂(NMe₂) (R = phenyl) on α-cristobalite SiO₂(101) with 4.9 single silanols per nm²", "method": "Plane-wave PAW DFT in VASP 6.6.1, at 0 K with no vibrations. rev-vdW-DF2 relaxed the structures, and r²SCAN+rVV10, optB88-vdW and BEEF-vdW are single points on those. The three vdW-DFs use VASP's recommended PAW datasets at 500 eV, and r²SCAN+rVV10 harder ones at 600 eV. The single points have real-space projectors, a dipole correction and on a metal a finer mesh of k-points than the relaxations. Smearing is Gaussian, of 0.15 eV on a metal and otherwise 0.03, and energies are extrapolated to none. At each density, rigid molecules with extended chains were packed from random starts, the learned potential PET-MAD-S with D3 relaxed and varied the best of those, and DFT relaxed the lowest few. The free molecule is the lowest of up to four conformers, with its chain extended.", "known_errors": "This kind of calculation missed our marks against measured monolayers, each of which was compared at its measured density, or else at the one with the lowest energy per molecule. For 33 layers the change of work function was off by 0.5 to 0.6 eV (69 to 87%, by the functional), mostly too negative, which is about as poor as guessing one value. Only 8 of those were measured from a clean face, and there rev-vdW-DF2 was off by 0.4 eV (56%). The tilts of 22 were off by 23° (109%), mostly too large. The thicknesses of 13 were off by 18%, and the densities of 18 by 19%, both mostly too small. The energies are unchecked. A second, harder search of 55 random layers found a packing over 0.1 eV lower for 3 of them, by up to 0.3 eV (16%). It moved their changes of work function, which depend strongly on the packing, by about 0.14 eV (12%) on average, and by up to 1.6 eV. Finer k-points moved 16 layers' energies by at most 0.02 eV (0.3% on average). The layer is a perfect crystal with at most three molecules in its cell, on a flat face. So small a cell can space the heads unevenly, which overstates a layer's crowding. A real layer has disordered chains, domains and pinholes, and may rebuild the face, as thiolates do on Cu, Ag and Au by binding adatoms. The search started from the stated form of the head, with acidic protons free to move, so another form may be lower. No barrier to forming the layer, or to its falling apart, was calculated. The energies leave out the entropy that a gas loses on binding, and any solvent, so they don't by themselves say which density forms. ", "face": {"name": "α-cristobalite SiO₂(101) with 4.9 single silanols per nm²", "made": "The slab was cut from the bulk crystal, with two sheets of tetrahedra. Its lowest layers are held at the bulk's places, and their cut bonds are capped with H. Its top was annealed with the learned potential PET-MAD-S 1.6, and r²SCAN+rVV10 then chose among several forms. It keeps the lattice constants of r²SCAN+rVV10, and was relaxed again in each layer's own cell."}, "molecule": {"formula": "C₁₀H₁₇NSi", "smiles": "CN(C)[Si](C)(C)c1ccccc1", "R": "phenyl"}, "equation": "O–H* + R–SiMe₂(NMe₂) → O–SiMe₂R* + HNMe₂", "notation": "* marks what is on the face, and a negative energy is downhill from the clean face and the gas. A tilt is from the face's normal, and the thickness runs from the clean face's highest atom to each molecule's highest, both other than H, and is averaged over the cell's molecules. The change of work function is that of the vacuum level over the face, against that under the slab. It leaves out band bending.", "layers": [{"molecules_per_nm²": 2.45, "area_per_molecule_Å²": 40.8, "molecules_in_the_cell": 2, "k_points": "2×2", "energy_of_the_equation_per_molecule_eV": {"rev-vdW-DF2": -1.01, "r²SCAN+rVV10": -1.09, "optB88-vdW": -1.27, "BEEF-vdW": -1.0}, "energy_per_area_in_rev-vdW-DF2_eV_per_nm²": -2.5, "change_of_work_function_eV": {"rev-vdW-DF2": -0.8, "r²SCAN+rVV10": -0.8, "optB88-vdW": -0.8, "BEEF-vdW": -0.79}, "tilt_of_each_tail_degrees": [53, 42], "thickness_Å": 4.8, "each_molecule's_bonds_to_the_face_Å": ["Si–O 1.69", "Si–O 1.69"], "packings_relaxed_with_the_potential": 80, "DFT's_other_packings_above_it_eV_per_molecule": [0.02, 0.05]}], "structure_of_one_layer": {"molecules_per_nm²": 2.45, "cell_Å": [[7.455, -6.346, 0.0], [5.402, 6.346, 0.0], [0.0, 0.0, 36.0]], "atoms_Å": ["O 9.59 -2.07 2.33 held", "Si 10.32 -0.63 2.35 held", "H 10.81 -0.36 1.00 held", "O 9.27 0.52 2.77 held", "Si 5.98 -2.88 2.84 held", "H 5.46 -2.99 1.47 held", "O 7.45 -3.53 2.90 held", "O 6.11 -1.33 3.29 held", "Si 8.96 -3.16 3.35 held", "O 11.53 -0.60 3.41 held", "Si 9.10 1.71 3.87", "O 5.01 -3.67 3.90", "O 8.99 -2.49 4.83", "O 8.90 1.09 5.36", "O 7.74 -4.27 6.31", "Si 8.42 -2.79 6.32", "O 7.32 -1.67 6.73", "Si 9.55 1.20 6.86", "O 11.04 0.55 6.91", "O 4.30 -3.59 7.31", "Si 7.13 -5.36 7.36", "O 9.65 -2.70 7.38", "Si 7.21 -0.48 7.85", "O 8.59 0.37 7.89", "O 7.07 -4.76 8.89", "H 7.89 -4.44 9.31", "O 6.99 -1.08 9.36", "H 6.11 -1.44 9.57", "O 5.86 1.10 2.33 held", "Si 6.59 2.54 2.35 held", "H 7.08 2.81 1.00 held", "O 5.54 3.69 2.77 held", "Si 2.25 0.29 2.84 held", "H 1.73 0.18 1.47 held", "O 3.73 -0.36 2.90 held", "O 2.38 1.84 3.29 held", "Si 5.23 0.02 3.35 held", "O 7.81 2.58 3.41 held", "Si 5.38 4.89 3.87", "O 1.29 -0.49 3.90", "O 5.21 0.65 4.85", "O 5.21 4.27 5.36", "O 4.03 -1.10 6.42", "Si 4.71 0.37 6.38", "O 3.62 1.50 6.86", "Si 5.83 4.43 6.86", "O 7.30 3.75 6.98", "O 0.61 -0.36 7.30", "Si 3.43 -2.22 7.44", "O 5.97 0.47 7.41", "Si 3.46 2.76 7.88", "O 4.81 3.67 7.88", "O 3.56 -1.68 8.97", "O 3.15 2.29 9.41", "Si 3.05 3.17 10.84", "C 1.33 2.98 11.53", "C 3.34 4.99 10.53", "C 4.33 2.42 11.99", "C 4.84 1.13 11.78", "C 5.82 0.59 12.61", "C 6.32 1.34 13.68", "C 5.83 2.62 13.91", "C 4.84 3.16 13.08", "H 1.28 3.44 12.53", "H 0.59 3.49 10.90", "H 1.04 1.92 11.65", "H 4.35 5.21 10.14", "H 2.60 5.37 9.80", "H 3.20 5.56 11.46", "H 4.50 0.56 10.91", "H 6.21 -0.41 12.41", "H 7.11 0.92 14.32", "H 6.23 3.22 14.74", "H 4.48 4.17 13.28", "Si 2.80 -2.19 10.40", "C 1.87 -3.76 10.05", "C 1.72 -0.79 11.00", "C 4.06 -2.67 11.70", "C 4.93 -3.75 11.47", "C 5.69 -4.30 12.50", "C 5.59 -3.78 13.80", "C 4.74 -2.70 14.05", "C 3.98 -2.16 13.01", "H 1.52 -4.15 11.02", "H 1.01 -3.65 9.38", "H 2.56 -4.51 9.64", "H 2.31 0.03 11.43", "H 1.13 -0.38 10.16", "H 1.02 -1.15 11.77", "H 5.02 -4.18 10.47", "H 6.35 -5.14 12.30", "H 6.18 -4.21 14.61", "H 4.67 -2.29 15.06", "H 3.31 -1.32 13.23"]}, "run_times": ["rev-vdW-DF2 relaxation of a molecule in VASP, with the learned potential PET-MAD-S choosing the steps, 2 runs (29 atoms): 365 to 416 s each on 32 vCPUs (AMD EPYC).", "single points of a molecule in VASP, in rev-vdW-DF2, optB88-vdW, BEEF-vdW (29 atoms): 282 s on 32 vCPUs (AMD EPYC).", "single points of a molecule in VASP, in r²SCAN+rVV10 (29 atoms): 489 s on 32 vCPUs (AMD EPYC).", "rev-vdW-DF2 relaxation of a molecule in VASP, with the learned potential PET-MAD-S choosing the steps (10 atoms): 458 s on 8 vCPUs (AMD EPYC).", "single points of a molecule in VASP, in rev-vdW-DF2, optB88-vdW, BEEF-vdW (10 atoms): 708 s on 8 vCPUs (AMD EPYC).", "single points of a molecule in VASP, in r²SCAN+rVV10 (10 atoms): 599 s on 8 vCPUs (AMD EPYC).", "search over packings with the learned potential PET-MAD-S and D3 (94 atoms): 671 s on 32 vCPUs (AMD EPYC).", "rev-vdW-DF2 relaxation in VASP, with the learned potential PET-MAD-S choosing the steps, 6 runs (56 to 94 atoms): 610 to 1,357 s each on 32 vCPUs (AMD EPYC).", "single points in VASP, in rev-vdW-DF2, optB88-vdW, BEEF-vdW, 2 runs (56 to 94 atoms): 578 to 1,016 s each on 32 vCPUs (AMD EPYC).", "single points in VASP, in r²SCAN+rVV10, 2 runs (56 to 94 atoms): 792 to 1,119 s each on 32 vCPUs (AMD EPYC).", "single points in VASP, in rev-vdW-DF2, with spin (94 atoms): 510 s on 32 vCPUs (AMD EPYC)."]}